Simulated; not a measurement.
{"formula": "MnFe5Rh6", "space_group": "Cmmm", "property": "Bader charges", "method": {"name": "r²SCAN, with Bader's analysis of the density", "program": "our DFT code", "known_error": "In our tests on over 100 crystals, our DFT code's and VASP's mean charges of an element differed by 0.01 e in the median, and by about 0.3 e at most, in perchlorates, where our DFT code's match a calculation with all the electrons."}, "notes": ["A Bader charge is not an oxidation state: in a salt it's usually smaller, and in an alloy it also counts how the atoms share the space.", "Our own script averages the atoms' charges, and gives any maximum of the density on a bond between two like atoms of a non-metal or metalloid to those atoms.", "Electrons between the atoms, as in an electride, count as an atom's unless the density has a maximum there.", "The remaining notes are on the crystal's structure and ground state.", "r²SCAN can give a metal moments that are too large, or that the real one lacks, and can choose the wrong order."], "caution": "The crystal's structure or ground state is in some doubt; see the notes after the results.", "structure": {"cell": {"a": 4.25, "b": 12.752, "c": 6.004}, "sites": [["Mn", "2a", 0, 0, 0], ["Fe", "2d", 0, 0, 0.5], ["Fe", "4i", 0, 0.3345, 0], ["Fe", "4j", 0, 0.3332, 0.5], ["Rh", "4l", 0, 0.5, 0.2544], ["Rh", "8n", 0, 0.1683, 0.252]], "relaxed_in": "r²SCAN", "starting_structure": "a guess, made by putting other elements into another crystal's structure, and relaxing or resizing it with learned potentials"}, "values": {"mean_charges_e": {"Mn": 0.8, "Fe": 0.69, "Rh": -0.7}, "mean_basin_volumes_Å3": {"Mn": 10.3, "Fe": 10.4, "Rh": 16.8}}, "ground_state": {"method": "r²SCAN", "program": "our DFT code", "energy_above_hull_meV_per_atom": 0, "magnetic_order": "ferromagnetic"}, "notes_on_the_results": {"notes": ["The remaining notes are on the crystal's structure and ground state.", "The ground state leaves out spin–orbit coupling, which is strong on Rh, and can change or remove the moments, and with them the order and any gap."]}, "run_times": {"this_property": ["Our DFT code, r²SCAN single point with Bader charges (12 atoms, 540 k-points, spin-polarised): 63 s on 16 vCPUs (Intel Xeon)."]}}